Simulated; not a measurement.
{"formula": "PdPO4·H2O", "space_group": "C2/c", "property": "magnetic ordering temperature, exchange couplings and magnons", "method": {"name": "r²SCAN fit to collinear orders' energies, with a classical Monte Carlo", "program": "The DFT code and UppASD 6.0.2", "known_error": "On insulators in our tests, it came within a quarter of the measured ordering temperature for 8 of 17, and was mostly too high."}, "notes": ["The couplings are from the energies of collinear orders, with the relaxed crystal held. 20 runs were made, in cells of up to 36 atoms. The k-meshes have 24 to 48 points.", "The Curie–Weiss temperature is much rougher than an ordering temperature, and can have the wrong sign where couplings compete.", "A coupling's neighbours are the number of such pairs that an atom of its first site has, on average.", "With the same couplings, quantum spins S would have mean-field and Curie–Weiss temperatures (S + 1)/S times as large as these classical ones.", "The remaining notes are on the crystal's structure and ground state.", "r²SCAN can choose the wrong magnetic order, or give one to a crystal that really has none."], "caution": "Some of these results are doubtful; see the notes after them.", "structure": {"cell": {"a": 6.931, "b": 7.553, "c": 7.466, "beta": 112.26}, "sites": [["Pd", "4c", 0.25, 0.25, 0], ["H", "8f", 0.0901, 0.0298, 0.7047], ["P", "4e", 0, 0.4197, 0.25], ["O", "4e", 0, 0.8942, 0.25], ["O", "8f", 0.0161, 0.304, 0.0873], ["O", "8f", 0.1999, 0.4653, 0.8297]], "relaxed_in": "r²SCAN", "starting_structure": "a guess, made by putting other elements into another crystal's structure, and relaxing or resizing it with learned potentials"}, "values": {"neel_temperature_K": null, "mean_field_temperature_K": 188, "curie_weiss_temperature_K": -204, "model_keeps_the_order": true, "magnon_bandwidth_meV": 95, "fastest_magnon_speed_km_per_s": 57, "mean_spins_with_what_they_induce_μB": {"Pd": 1.0}, "chief_couplings": [{"pair": "Pd–Pd", "distance_Å": 4.02, "neighbours": 2, "spins": "opposed", "J_meV": -24.8}, {"pair": "Pd–Pd", "distance_Å": 5.13, "neighbours": 2, "spins": "opposed", "J_meV": -0.28}, {"pair": "Pd–Pd", "distance_Å": 5.13, "neighbours": 2, "spins": "opposed", "J_meV": -0.2}, {"pair": "Pd–Pd", "distance_Å": 5.31, "neighbours": 4, "spins": "parallel", "J_meV": -0.13}, {"pair": "Pd–Pd", "distance_Å": 6.93, "neighbours": 2, "spins": "parallel", "J_meV": -0.07}, {"pair": "Pd–Pd", "distance_Å": 8.04, "neighbours": 2, "spins": "parallel", "J_meV": -0.7}]}, "ground_state": {"method": "r²SCAN", "program": "dft", "energy_above_hull_meV_per_atom": 0, "magnetic_order": "antiferromagnetic"}, "notes_on_the_results": {"notes": ["They are fitted to E = −Σ J e·e over pairs of unit vectors, so a positive J favours parallel spins. There are 10 couplings, out to 8.0 Å, which take in those of longer bonds. Of the couplings, 4 are too small to tell from none, and taken as none. The fit has no separate term for 2 bonds within that reach, the shortest at 7.53 Å, so their couplings are either missing or taken in by others. The fit misses the energies by 0.06 meV per spin, where those energies span 51 meV per spin.", "All of one atom's couplings add up to: Pd +48.5 meV. In such a sum each counts as positive where it favours this order. In the model, parallel spins lie 51 meV per spin above this order, with the structure held.", "This order isn't quite stable in the model, but cooling it in UppASD finds nothing that is lower by a thousandth of its energy.", "In a classical Monte Carlo (UppASD) it orders at 16 K, against 188 K in mean field. Its couplings of over a twentieth of the strongest join the spins only into chains. The Monte Carlo's figure then rests on what little holds the order together, and on the shape of the sample that was simulated, so it isn't given as a value. Whether and where the real crystal orders would also depend on quantum fluctuations and on the anisotropy, which is left out.", "The magnons are from linear spin-wave theory without anisotropy. The long waves' speed in the slowest direction couldn't be settled.", "The remaining notes are on the crystal's structure and ground state.", "Without a U, the gap in r²SCAN of a compound with moments on an open d shell can be several times too narrow."]}, "run_times": {"this_property": ["r²SCAN single point, 19 runs (spin-polarised): from 7 s (36 atoms, 24 k-points) to 27 s (36 atoms, 30 k-points) on 16 vCPUs, summing to 4.8 min.", "r²SCAN single point (18 atoms, 48 k-points, spin-polarised): 17 s on 4 vCPUs (Intel Xeon).", "UppASD, classical Heisenberg Monte Carlo temperature scan with the model's ground state and spin waves (4 spins and 28 couplings per cell, supercells of some thousands of spins): 31 s on 16 vCPUs (AMD EPYC).", "Together these used 86 vCPU-minutes."]}}